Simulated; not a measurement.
{"formula": "CdGaSbSe", "space_group": "R3m", "property": "surface energy and band edges", "of": {"face": "(1 0 -1 1)", "terminations": ["half a plane of Se, with Cd at 1.40 Å beneath it as cut", "half a plane of Se, with Ga at 0.43 Å beneath it as cut"]}, "method": {"name": "r²SCAN+rVV10 on a slab", "program": "dft"}, "notes": ["The cut leaves half of one plane on each side, and a face that ends in a whole plane can have very different values.", "The cut breaks 4.8 Cd–Se (2.68 Å), 3.2 Ga–Sb (2.63 Å) and 1.6 Ga–Se (2.46 Å) bonds per nm², for the two new faces together.", "The slab's two sides differ, so its energy and stress are their means, and any pair of numbers is in the order of the terminations.", "The slab is bare and stoichiometric. A learned potential (PET-OMat) chose its cut.", "The values leave out spin–orbit coupling.", "The remaining notes are on the crystal's structure and ground state.", "Without spin–orbit coupling, a narrow gap in r²SCAN+rVV10 of a compound of Sb, Te, Hg or Tl can be too wide as well as too narrow.", "With spin–orbit coupling a gap in r²SCAN+rVV10 is usually too narrow, so it needn't be nearer the real one than the gap without."], "caution": "Some of these results are doubtful; see the notes after them.", "values": {"mean_surface_energy_J_per_m2": null, "ionisation_energy_eV": null, "electron_affinity_eV": null}, "structure": {"cell": {"a": 4.305, "c": 21.238}, "sites": [["Cd", "3a", 0, 0, 0], ["Ga", "3a", 0, 0, 0.4956], ["Sb", "3a", 0, 0, 0.8692], ["Se", "3a", 0, 0, 0.3799]], "relaxed_in": "r²SCAN+rVV10", "starting_structure": "a guess, made by putting other elements into a structure that a learned potential had relaxed, and scaling its cell", "slab": {"atoms": 48, "thickness_A": 22.0, "surface_cell": {"a": 7.5, "b": 8.61, "gamma": 73.3}}}, "ground_state": {"method": "r²SCAN+rVV10", "program": "dft", "energy_above_hull_meV_per_atom": 13, "magnetic_order": "none"}, "notes_on_the_results": {"notes": ["As cut, the slab has an electric field inside, from a polar cut or from charge that passes between its sides, and it wasn't relaxed. Another termination of this face needn't have one. Such a field tilts a slab's levels, and makes its energy depend on its thickness. So its figures are unreliable, and none is given as a value."], "on_the_method": {"known_error": "None applies, since it gives no value."}}, "run_times": {"this_property": ["The learned potential PET-OMat, first guess at the structure, which DFT may not use (4 atoms): 14 s on 4 vCPUs (AMD EPYC).", "The learned potential PET-OMat, screening and relaxations of candidate slabs, 3 runs (at most 128 atoms): from 29 s (1 face) to 2.3 min (12 faces) on 16 vCPUs, summing to 3.5 min.", "r²SCAN+rVV10 relaxation in a fixed cell, 7 runs (cell with vacuum): from 30 s (16 atoms, 18 k-points, 5 steps) to 87 s (40 atoms, 12 k-points, 6 steps) on 16 vCPUs (AMD EPYC), summing to 6.6 min.", "r²SCAN+rVV10 single point, 14 runs: from 18 s (28 atoms, 8 k-points, cell with vacuum) to 3.9 min (48 atoms, 56 k-points, cell with vacuum) on 16 vCPUs (AMD EPYC), summing to 17 min.", "r²SCAN+rVV10 single point, 6 runs: from 16 s (4 atoms, 256 k-points) to 2.0 min (4 atoms, 1,872 k-points) on 4 vCPUs (AMD EPYC), summing to 4.2 min.", "r²SCAN+rVV10 single point with band energies, 3 runs (cell with vacuum): from 91 s (40 atoms, 21 k-points, bands at 21 k-points) to 3.5 min (24 atoms, 104 k-points, bands at 35 k-points) on 16 vCPUs (AMD EPYC), summing to 6.6 min.", "r²SCAN+rVV10 single point with band energies (4 atoms, 196 k-points, bands at 1 k-point): 8 s on 4 vCPUs (AMD EPYC).", "HSE06 single point with band energies (4 atoms, 196 k-points, bands at 3 k-points): 24 s on 16 vCPUs (AMD EPYC).", "HSE06 single point, 3 runs (cell with vacuum): from 9.9 min (16 atoms, 15 k-points) to 21 min (28 atoms, 8 k-points) on 16 vCPUs (AMD EPYC), summing to 47 min.", "Together these used 22 vCPU-hours.", "These runs were for 4 cuts of its faces together."]}}